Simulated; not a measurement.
{"subject": "Diffusion of Ta's own atoms along the Σ11 (332)[1-10] symmetric tilt boundary of Ta (bcc)", "series": ["Solutes and the host's own atoms diffusing along the Σ11 (332)[1-10] symmetric tilt boundary of Ta (bcc), in which the moving element changes", "Diffusion of the host's own atoms along grain boundaries of Ta (bcc), in which the boundary changes", "Diffusion of the host's own atoms along the Σ11 (332)[1-10] symmetric tilt boundary of metals, in which the host changes"], "method": "Plane-wave PAW r²SCAN, at a cutoff of 330 eV, with no spin–orbit coupling, zero-point energy, tunnelling or entropy. The periodic cell has 160 sites and one defect, 10.8 Å from its images. Its size is fixed, as are the atoms at its second boundary, 14.2 Å away. The perfect crystal's cell has 128 sites, and meshes that are about as dense. A learned potential proposed the defect's forms and the hops between them, some of several atoms at once, within about 4.5 Å of the boundary. An optimiser of ours then relaxed on r²SCAN's forces the forms that might be lowest, and the forms and saddles of the lowest routes, aiming at 0.03 eV/Å, on 4 k-points and with a Gaussian smearing of 0.25 eV. Those runs had no spin. Hops in which atoms pass from site to site in a ring round the cell were left out. Each relaxed hop was traced from end to end, in steps that move no atom by more than about 1 Å, so a short one may have no points but its ends and its top. No frequencies were calculated. Each energy is a single point on 21 k-points, with a search for lower electronic states, extrapolated from a smearing of 0.15 eV. There the program solves a few k-points and interpolates to the rest, and the search's trials take a coarser mesh. The other methods are such single points on r²SCAN's deciding structures, on 21 k-points, scaled to their own volume of Ta: PBEsol (300 eV, lengths × 0.9924) and RPBE (300 eV, lengths × 1.0104). Lengths, charges and moments are r²SCAN's. A route is a chain of hops that carries the defect on without end, at least partly along the named direction, and its migration barrier is its highest point over that defect's lowest form. An activation energy adds the cost of forming that defect, with the host's atoms taken from or given to the perfect crystal.", "known_errors": "In random cases without a gap, a second search, twice as hard and on another potential, changed the easiest direction's value by 0.03 eV on average (2% of the mean value), and by over 0.1 eV in 4 of 32, and the other direction's by 0.02 eV on average (1% of the mean value), and by over 0.1 eV in 3 of 32. In tests, mostly of metals' grain boundaries, a new search in a cell of about twice the area changed the easiest direction's value by 0.15 eV on average (8% of the mean value), and by over 0.1 eV in 7 of 12, and the other direction's by 0.13 eV on average (6% of the mean value), and by over 0.1 eV in 3 of 11. One ordered boundary or interface at 0 K isn't a real one, which is more disordered and has many routes.", "lab_check": "This sort missed its lab check, of activation energies in metals. Differences between guests in one metal were off by 0.41 eV, or 148% of their measured size. Differences between metals' self-diffusion were off by 0.50 eV, or 54% of their measured size. Most guests' measurements are of the triple product, which includes segregation, and were compared with the route's top over the guest in the perfect crystal. The median of three of our higher-energy boundaries stood for a polycrystal. Each was taken in its easiest direction, though a real polycrystal needs the harder ones too.", "clean_boundary": {"method": "r²SCAN", "crystal": "bcc", "sigma": 11, "disorientation_deg": 50.48, "energy_J_m2": 1.245, "excess_volume_A": 0.1, "work_of_separation_J_m2": 4.55, "roomiest_hole_radius_A": 2.01, "roomiest_hole_radius_in_the_bulk_A": 1.85, "repeat_in_coincidence_cells": 1, "found_by": "A search of 11,610 trials on interatomic potentials, ranked by the learned PET-MAD, varied the grains' slide, the boundary's number of atoms and its repeat, at the crystal's composition. r²SCAN relaxed the lowest candidates, and this is the lowest of those that ended soundly, or the simplest that ties with it."}, "in_the_perfect_crystal": [{"defect": "the Ta vacancy", "searched": {"PET-MAD": {"starts": 5, "forms": 1, "paths": 2}, "r²SCAN": {"forms": 1, "paths": 1}}, "forms": [{"form": "A", "emptiest_Ta_site_before_it_was_emptied": {"neighbours_A": {"Ta": [2.86, 2.86, 2.86, 2.86, 2.86, 2.86, 2.86, 2.86, 3.3, 3.3, 3.3, 3.3, 3.3, 3.3]}, "next_atom_beyond_those_A": 4.67, "Voronoi_volume_A3": 18.0}, "nearest_atom_to_that_site_now_A": 2.7, "over_the_lowest_form_eV": {"r²SCAN": 0.0}}], "formation_energy_eV": {"r²SCAN": 3.07, "PBEsol": 3.09, "RPBE": 2.85}, "main_hops": [{"hop": 1, "between_forms": ["A", "A"], "atoms_that_move_A": [["Ta", 2.53]], "Ta_at_the_top": {"neighbours_A": {"Ta": [2.79, 2.79, 2.79, 2.8, 2.8, 2.8]}, "next_atom_beyond_those_A": 3.43, "Voronoi_volume_A3": 21.2, "Bader_charge_e": -0.01}, "top_over_its_two_ends_eV": {"r²SCAN": [0.82, 0.82]}, "top_over_the_lowest_form_eV": {"r²SCAN": 0.82}}], "lowest_route_in_any_direction": {"hops_in_a_repeat": 1, "repeat_A": 2.86, "highest_hop": 1, "migration_barrier_eV": {"r²SCAN": 0.82, "PBEsol": 0.75, "RPBE": 0.73}}}, {"defect": "the Ta interstitial", "searched": {"PET-MAD": {"starts": 35, "forms": 2, "paths": 24}, "r²SCAN": {"forms": 2, "paths": 1}}, "forms": [{"form": "A", "Ta_atom_farthest_off_a_site": {"neighbours_A": {"Ta": [2.44, 2.44, 2.8, 2.8, 2.8, 2.8, 2.81, 2.81]}, "next_atom_beyond_those_A": 3.61, "Voronoi_volume_A3": 16.5, "from_the_nearest_Ta_site_A": 1.41, "Bader_charge_e": -0.47}, "host_atoms_well_off_their_sites": 3, "over_the_lowest_form_eV": {"r²SCAN": 0.0}}, {"form": "B", "Ta_atom_farthest_off_a_site": {"neighbours_A": {"Ta": [2.35, 2.5, 2.5, 2.76, 2.76, 3.06, 3.07, 3.07, 3.08]}, "next_atom_beyond_those_A": 3.43, "Voronoi_volume_A3": 16.3, "from_the_nearest_Ta_site_A": 1.18, "Bader_charge_e": -0.51}, "host_atoms_well_off_their_sites": 2, "over_the_lowest_form_eV": {"r²SCAN": 0.72}}], "formation_energy_eV": {"r²SCAN": 4.92, "PBEsol": 5.14, "RPBE": 4.86}, "main_hops": [{"hop": 1, "between_forms": ["A", "A"], "atoms_that_move_A": [["Ta", 0.84], ["Ta", 0.83], ["Ta", 0.83]], "Ta_at_the_top": {"neighbours_A": {"Ta": [2.44, 2.45, 2.75, 2.76, 2.76, 2.91, 2.92, 2.92]}, "next_atom_beyond_those_A": 3.31, "Voronoi_volume_A3": 16.5, "Bader_charge_e": -0.41}, "top": "Its higher end, as no barrier was found between the two.", "top_over_its_two_ends_eV": {"r²SCAN": [0.0, 0.0]}, "top_over_the_lowest_form_eV": {"r²SCAN": 0.0}}], "lowest_route_in_any_direction": {"hops_in_a_repeat": 1, "repeat_A": 5.72, "highest_hop": 1, "migration_barrier_eV": {"r²SCAN": 0.0, "PBEsol": 0.0, "RPBE": 0.0}}}], "at_the_boundary": [{"defect": "the Ta vacancy", "searched": {"PET-OMAD": {"starts": 30, "forms": 7, "paths": 36}, "r²SCAN": {"forms": 7, "paths": 6, "further_tops_looked_at": 2}}, "forms": [{"form": "A", "emptiest_Ta_site_before_it_was_emptied": {"height_A": 1.94, "neighbours_A": {"Ta": [2.62, 2.76, 2.79, 2.82, 2.85, 2.85, 2.96, 2.96, 3.2, 3.2, 3.25, 3.3]}, "next_atom_beyond_those_A": 3.83, "Voronoi_volume_A3": 17.7}, "nearest_atom_to_that_site_now_A": 2.03, "over_the_lowest_form_eV": {"r²SCAN": 0.0}}, {"form": "B", "emptiest_Ta_site_before_it_was_emptied": {"height_A": 0.67, "neighbours_A": {"Ta": [2.62, 2.67, 2.79, 2.83, 2.83, 2.98, 2.98, 3.05, 3.05, 3.07, 3.07, 3.25]}, "next_atom_beyond_those_A": 4.28, "Voronoi_volume_A3": 17.3}, "nearest_atom_to_that_site_now_A": 2.2, "over_the_lowest_form_eV": {"r²SCAN": 0.04}}, {"form": "C", "emptiest_Ta_site_before_it_was_emptied": {"height_A": 3.29, "neighbours_A": {"Ta": [2.67, 2.8, 2.82, 2.84, 2.85, 2.85, 2.88, 2.88]}, "next_atom_beyond_those_A": 3.27, "Voronoi_volume_A3": 17.7}, "nearest_atom_to_that_site_now_A": 1.98, "over_the_lowest_form_eV": {"r²SCAN": 0.25}}, {"form": "D", "emptiest_Ta_site_before_it_was_emptied": {"height_A": 0.79, "neighbours_A": {"Ta": [2.83, 2.83, 2.96, 2.96, 2.98, 2.98, 3.01, 3.15, 3.16, 3.16, 3.23, 3.39]}, "next_atom_beyond_those_A": 3.58, "Voronoi_volume_A3": 19.7}, "nearest_atom_to_that_site_now_A": 2.46, "over_the_lowest_form_eV": {"r²SCAN": 1.03}}, {"form": "E", "emptiest_Ta_site_before_it_was_emptied": {"height_A": 2.43, "neighbours_A": {"Ta": [2.85, 2.85, 2.88, 2.88, 2.92, 2.94, 3.01, 3.07, 3.07, 3.23, 3.3, 3.38, 3.38, 3.39]}, "next_atom_beyond_those_A": 4.28, "Voronoi_volume_A3": 18.9}, "nearest_atom_to_that_site_now_A": 2.59, "over_the_lowest_form_eV": {"r²SCAN": 1.29}}, {"form": "F", "emptiest_Ta_site_before_it_was_emptied": {"height_A": 3.9, "neighbours_A": {"Ta": [2.85, 2.85, 2.86, 2.86, 2.89, 2.9, 2.92, 3.15, 3.2, 3.2, 3.3, 3.3, 3.33, 3.33]}, "next_atom_beyond_those_A": 4.48, "Voronoi_volume_A3": 18.5}, "nearest_atom_to_that_site_now_A": 2.68, "over_the_lowest_form_eV": {"r²SCAN": 1.55}}], "formation_energy_eV": {"r²SCAN": 1.75, "PBEsol": 1.65, "RPBE": 1.59}, "main_hops": [{"hop": 1, "between_forms": ["A", "B"], "atoms_that_move_A": [["Ta", 1.62]], "Ta_at_the_top": {"height_A": 0.74, "neighbours_A": {"Ta": [2.73, 2.76, 2.76, 2.88, 3.1, 3.11, 3.16, 3.16, 3.39]}, "next_atom_beyond_those_A": 3.6, "Voronoi_volume_A3": 21.7, "Bader_charge_e": 0.0}, "top_over_its_two_ends_eV": {"r²SCAN": [0.37, 0.33]}, "top_over_the_lowest_form_eV": {"r²SCAN": 0.37}}, {"hop": 2, "between_forms": ["B", "C"], "atoms_that_move_A": [["Ta", 1.73]], "Ta_at_the_top": {"height_A": 1.92, "neighbours_A": {"Ta": [2.74, 2.78, 2.78, 2.83, 2.84, 2.84]}, "next_atom_beyond_those_A": 3.3, "Voronoi_volume_A3": 20.9, "Bader_charge_e": -0.02}, "top_over_its_two_ends_eV": {"r²SCAN": [0.44, 0.24]}, "top_over_the_lowest_form_eV": {"r²SCAN": 0.49}}, {"hop": 3, "between_forms": ["A", "C"], "atoms_that_move_A": [["Ta", 2.4]], "Ta_at_the_top": {"height_A": 2.52, "neighbours_A": {"Ta": [2.66, 2.71, 2.77, 2.78, 2.95, 2.95, 2.95]}, "next_atom_beyond_those_A": 3.33, "Voronoi_volume_A3": 20.1, "Bader_charge_e": -0.05}, "top_over_its_two_ends_eV": {"r²SCAN": [0.52, 0.27]}, "top_over_the_lowest_form_eV": {"r²SCAN": 0.52}}, {"hop": 4, "between_forms": ["B", "D"], "atoms_that_move_A": [["Ta", 2.38]], "Ta_at_the_top": {"height_A": 0.74, "neighbours_A": {"Ta": [2.72, 2.74, 2.75, 2.79, 2.87, 2.97, 3.21, 3.28, 3.4]}, "next_atom_beyond_those_A": 3.57, "Voronoi_volume_A3": 21.6, "Bader_charge_e": 0.01}, "top_over_its_two_ends_eV": {"r²SCAN": [1.08, 0.09]}, "top_over_the_lowest_form_eV": {"r²SCAN": 1.13}}], "lowest_route_along_[1-10]": {"hops_in_a_repeat": 2, "repeat_A": {"[1-10]": 4.67, "[11-3]": 0.0}, "highest_hop": 4, "migration_barrier_eV": {"r²SCAN": 1.13, "PBEsol": 1.14, "RPBE": 1.02}}, "lowest_route_along_[11-3]": {"hops_in_a_repeat": 6, "repeat_A": {"[1-10]": 0.0, "[11-3]": 5.48}, "highest_hop": 3, "migration_barrier_eV": {"r²SCAN": 0.52, "PBEsol": 0.55, "RPBE": 0.46}}}, {"defect": "the Ta interstitial", "searched": {"PET-OMAD": {"starts": 92, "forms": 9, "paths": 328}, "r²SCAN": {"forms": 8, "paths": 3, "further_tops_looked_at": 5}}, "forms": [{"form": "A", "Ta_atom_farthest_off_a_site": {"height_A": 0.8, "neighbours_A": {"Ta": [2.41, 2.48, 2.68, 2.83, 2.83, 2.85, 2.85, 2.97, 2.98, 3.15]}, "next_atom_beyond_those_A": 3.6, "Voronoi_volume_A3": 16.0, "from_the_nearest_Ta_site_A": 1.66, "Bader_charge_e": -0.48}, "host_atoms_well_off_their_sites": 1, "over_the_lowest_form_eV": {"r²SCAN": 0.0}}, {"form": "B", "Ta_atom_farthest_off_a_site": {"height_A": 2.07, "neighbours_A": {"Ta": [2.44, 2.46, 2.79, 2.82, 2.83, 2.87, 2.89, 3.04, 3.06, 3.13]}, "next_atom_beyond_those_A": 3.74, "Voronoi_volume_A3": 16.9, "from_the_nearest_Ta_site_A": 1.3, "Bader_charge_e": -0.39}, "host_atoms_well_off_their_sites": 2, "over_the_lowest_form_eV": {"r²SCAN": 0.06}}, {"form": "C", "Ta_atom_farthest_off_a_site": {"height_A": 0.64, "neighbours_A": {"Ta": [2.44, 2.47, 2.67, 2.83, 2.83, 2.88, 2.88, 2.92, 2.92, 3.14]}, "next_atom_beyond_those_A": 3.74, "Voronoi_volume_A3": 16.0, "from_the_nearest_Ta_site_A": 1.51, "Bader_charge_e": -0.5}, "host_atoms_well_off_their_sites": 2, "over_the_lowest_form_eV": {"r²SCAN": 0.09}}, {"form": "D", "Ta_atom_farthest_off_a_site": {"height_A": 0.87, "neighbours_A": {"Ta": [2.43, 2.48, 2.64, 2.83, 2.83, 2.86, 2.88, 2.98, 2.98]}, "next_atom_beyond_those_A": 3.12, "Voronoi_volume_A3": 15.9, "from_the_nearest_Ta_site_A": 1.71, "Bader_charge_e": -0.44}, "host_atoms_well_off_their_sites": 1, "over_the_lowest_form_eV": {"r²SCAN": 0.27}}, {"form": "E", "Ta_atom_farthest_off_a_site": {"height_A": 0.91, "neighbours_A": {"Ta": [2.46, 2.51, 2.59, 2.78, 2.79, 2.88, 2.88, 2.98, 2.99]}, "next_atom_beyond_those_A": 3.22, "Voronoi_volume_A3": 16.0, "from_the_nearest_Ta_site_A": 1.75, "Bader_charge_e": -0.49}, "host_atoms_well_off_their_sites": 1, "over_the_lowest_form_eV": {"r²SCAN": 0.33}}, {"form": "F", "Ta_atom_farthest_off_a_site": {"height_A": 1.27, "neighbours_A": {"Ta": [2.56, 2.66, 2.71, 2.75, 2.75, 2.86, 2.94, 3.05, 3.1, 3.18]}, "next_atom_beyond_those_A": 3.31, "Voronoi_volume_A3": 17.0, "from_the_nearest_Ta_site_A": 1.37, "Bader_charge_e": -0.33}, "host_atoms_well_off_their_sites": 5, "over_the_lowest_form_eV": {"r²SCAN": 0.55}}, {"form": "G", "Ta_atom_farthest_off_a_site": {"height_A": 1.75, "neighbours_A": {"Ta": [2.55, 2.64, 2.71, 2.82, 2.82, 2.89, 3.0, 3.02, 3.06, 3.14]}, "next_atom_beyond_those_A": 3.27, "Voronoi_volume_A3": 17.3, "from_the_nearest_Ta_site_A": 1.56, "Bader_charge_e": -0.16}, "host_atoms_well_off_their_sites": 4, "over_the_lowest_form_eV": {"r²SCAN": 0.62}}, {"form": "H", "Ta_atom_farthest_off_a_site": {"height_A": 0.37, "neighbours_A": {"Ta": [2.54, 2.64, 2.7, 2.77, 2.83, 2.91, 2.98, 3.03, 3.07, 3.09]}, "next_atom_beyond_those_A": 3.39, "Voronoi_volume_A3": 17.4, "from_the_nearest_Ta_site_A": 1.48, "Bader_charge_e": -0.18}, "host_atoms_well_off_their_sites": 4, "over_the_lowest_form_eV": {"r²SCAN": 0.96}}], "formation_energy_eV": {"r²SCAN": 2.19, "PBEsol": 2.2, "RPBE": 2.1}, "main_hops": [{"hop": 1, "between_forms": ["A", "B"], "atoms_that_move_A": [["Ta", 0.91], ["Ta", 0.88]], "Ta_at_the_top": {"height_A": 1.24, "neighbours_A": {"Ta": [2.65, 2.69, 2.79, 2.79, 2.88, 2.95, 2.96, 3.22, 3.25, 3.25]}, "next_atom_beyond_those_A": 3.33, "Voronoi_volume_A3": 18.3, "Bader_charge_e": -0.02}, "top_over_its_two_ends_eV": {"r²SCAN": [0.17, 0.11]}, "top_over_the_lowest_form_eV": {"r²SCAN": 0.17}}, {"hop": 2, "between_forms": ["F", "E"], "atoms_that_move_A": [["Ta", 1.36], ["Ta", 0.94], ["Ta", 0.88]], "Ta_at_the_top": {"height_A": 3.18, "neighbours_A": {"Ta": [2.66, 2.67, 2.7, 2.71, 2.8, 2.9, 2.97, 2.99, 3.06, 3.16, 3.29]}, "next_atom_beyond_those_A": 3.5, "Voronoi_volume_A3": 17.3, "Bader_charge_e": -0.25}, "top": "A saddle that converged only to 0.21 eV/Å.", "top_over_its_two_ends_eV": {"r²SCAN": [0.24, 0.46]}, "top_over_the_lowest_form_eV": {"r²SCAN": 0.79}}, {"hop": 3, "between_forms": ["A", "B"], "atoms_that_move_A": [["Ta", 2.32], ["Ta", 1.25], ["Ta", 1.03]], "Ta_at_the_top": {"height_A": 2.57, "neighbours_A": {"Ta": [2.48, 2.49, 2.7, 2.7, 2.74, 2.97, 2.98, 2.98]}, "next_atom_beyond_those_A": 3.23, "Voronoi_volume_A3": 17.3, "Bader_charge_e": -0.33}, "top_over_its_two_ends_eV": {"r²SCAN": [0.79, 0.74]}, "top_over_the_lowest_form_eV": {"r²SCAN": 0.79}}], "lowest_route_along_[1-10]": {"hops_in_a_repeat": 2, "repeat_A": {"[1-10]": 4.67, "[11-3]": 0.0}, "highest_hop": 2, "migration_barrier_eV": {"r²SCAN": 0.79, "PBEsol": 0.66, "RPBE": 0.63}}, "lowest_route_along_[11-3]": {"hops_in_a_repeat": 4, "repeat_A": {"[1-10]": 0.0, "[11-3]": 5.48}, "highest_hop": 3, "migration_barrier_eV": {"r²SCAN": 0.79, "PBEsol": 0.73, "RPBE": 0.71}}}], "result": {"in the perfect crystal": {"carried_in_r²SCAN_by": "the Ta vacancy", "activation_energy_eV": {"r²SCAN": 3.89, "PBEsol": 3.84, "RPBE": 3.58}}, "along [1-10]": {"carried_in_r²SCAN_by": "the Ta vacancy", "activation_energy_eV": {"r²SCAN": 2.88, "PBEsol": 2.79, "RPBE": 2.61}}, "along [11-3]": {"carried_in_r²SCAN_by": "the Ta vacancy", "activation_energy_eV": {"r²SCAN": 2.28, "PBEsol": 2.2, "RPBE": 2.05}}, "easiest_direction_less_the_perfect_crystal_eV": {"r²SCAN": -1.62, "PBEsol": -1.64, "RPBE": -1.53}, "agreement": "The methods agree on the sign. In r²SCAN, PBEsol and RPBE the activation energy is lower along the boundary. They span 0.11 eV, or 7% of the largest.", "log10_rates": {"about": "The common logarithm of (kT/h) exp(−E/kT), per second, with that activation energy as E. The prefactor is assumed, and entropies and correlation are left out, so it may be off by a few powers of ten.", "at_100_C": {"easiest direction": {"r²SCAN": -17.9, "PBEsol": -16.8, "RPBE": -14.8, "spread": 3.1}, "perfect crystal": {"r²SCAN": -39.6, "PBEsol": -39.0, "RPBE": -35.5, "spread": 4.1}}, "at_400_C": {"easiest direction": {"r²SCAN": -3.9, "PBEsol": -3.3, "RPBE": -2.2, "spread": 1.7}, "perfect crystal": {"r²SCAN": -16.0, "PBEsol": -15.6, "RPBE": -13.7, "spread": 2.3}}}}, "structures": {"of": "the Ta vacancy, at the boundary, relaxed in r²SCAN", "cell_A": [[9.3474, 5.4804, 0.0], [-9.3474, 5.4804, 0.0], [0.0, 0.0, 28.3857]], "boundary_at_z_A": 14.19, "symbols": "Ta Ta Ta Ta Ta Ta Ta Ta Ta Ta Ta Ta Ta Ta Ta Ta Ta Ta Ta Ta Ta Ta Ta Ta Ta Ta Ta Ta Ta Ta Ta Ta Ta Ta Ta Ta Ta Ta Ta Ta Ta Ta Ta Ta Ta Ta Ta Ta Ta Ta Ta Ta Ta Ta Ta Ta Ta Ta Ta Ta Ta Ta Ta Ta Ta Ta Ta Ta Ta Ta Ta Ta Ta Ta Ta Ta Ta Ta Ta Ta Ta Ta Ta Ta Ta Ta Ta Ta Ta Ta Ta Ta Ta Ta Ta Ta Ta Ta Ta Ta Ta Ta Ta Ta Ta Ta Ta Ta Ta Ta Ta Ta Ta Ta Ta Ta Ta Ta Ta Ta Ta Ta Ta Ta Ta Ta Ta Ta Ta Ta Ta Ta Ta Ta Ta Ta Ta Ta Ta Ta Ta Ta Ta Ta Ta Ta Ta Ta Ta Ta Ta Ta Ta Ta Ta Ta Ta Ta Ta", "lowest_form_A": [[-3.5, 7.37, 0.67], [-1.17, 5.78, 0.79], [-3.5, 9.86, 1.94], [-3.5, 7.12, 26.45], [-1.17, 8.52, 27.6], [-3.5, 10.11, 27.72], [1.17, 1.89, 0.67], [3.5, 0.3, 0.79], [1.17, 4.38, 1.94], [1.17, 1.64, 26.45], [3.5, 3.04, 27.6], [1.17, 4.63, 27.72], [1.17, 7.37, 0.67], [3.5, 5.78, 0.79], [1.17, 9.86, 1.94], [1.17, 7.12, 26.45], [3.5, 8.52, 27.6], [1.17, 10.11, 27.72], [5.84, 7.37, 0.67], [8.18, 5.78, 0.79], [5.84, 9.86, 1.94], [5.84, 7.12, 26.45], [8.18, 8.52, 27.6], [5.84, 10.11, 27.72], [-1.17, 8.29, 2.45], [-3.5, 6.84, 3.3], [-1.17, 10.8, 3.92], [-3.51, 9.32, 4.66], [-1.18, 7.83, 5.37], [-3.52, 6.33, 6.07], [-1.18, 10.31, 6.8], [-3.51, 8.82, 7.48], [-1.18, 7.35, 8.22], [-3.52, 5.84, 8.88], [-1.19, 9.79, 9.74], [-3.57, 8.31, 10.33], [-1.19, 6.94, 10.98], [-3.4, 10.71, 11.88], [-3.58, 7.84, 13.48], [-1.2, 6.3, 13.52], [-1.2, 9.15, 14.28], [-3.49, 10.66, 15.05], [-1.21, 6.71, 16.04], [-3.53, 8.18, 16.59], [-1.2, 9.63, 17.29], [-3.54, 5.66, 18.05], [-1.2, 7.16, 18.76], [-3.53, 8.62, 19.49], [-1.19, 10.12, 20.18], [-3.52, 6.13, 20.91], [-1.19, 7.63, 21.6], [-3.52, 9.1, 22.32], [-1.18, 10.6, 23.03], [-3.51, 6.61, 23.72], [-1.17, 8.08, 24.47], [-3.51, 9.59, 25.09], [-1.17, 5.56, 25.94], [3.5, 2.81, 2.45], [1.16, 1.35, 3.3], [3.51, 5.32, 3.91], [1.16, 3.84, 4.66], [3.49, 2.34, 5.35], [1.15, 0.84, 6.07], [3.5, 4.83, 6.76], [1.15, 3.34, 7.46], [3.47, 1.83, 8.16], [1.12, 0.32, 8.92], [3.48, 4.32, 9.55], [1.15, 2.86, 10.31], [3.44, 1.3, 10.89], [1.14, 5.4, 11.78], [3.48, 3.8, 12.23], [1.11, 2.42, 13.43], [3.41, 0.82, 13.49], [3.48, 3.62, 14.82], [1.14, 5.2, 15.0], [3.47, 1.13, 16.1], [1.12, 2.68, 16.62], [3.48, 4.14, 17.45], [1.11, 0.16, 18.06], [3.47, 1.64, 18.81], [1.13, 3.14, 19.5], [3.48, 4.63, 20.21], [1.14, 0.63, 20.92], [3.48, 2.14, 21.62], [1.15, 3.62, 22.32], [3.5, 5.12, 23.03], [1.16, 1.12, 23.73], [3.5, 2.6, 24.47], [1.16, 4.11, 25.09], [3.5, 0.08, 25.94], [3.51, 8.29, 2.45], [1.16, 6.84, 3.3], [3.5, 10.8, 3.92], [1.16, 9.32, 4.66], [3.5, 7.82, 5.35], [1.16, 6.33, 6.06], [3.48, 10.31, 6.76], [1.14, 8.82, 7.48], [3.51, 7.31, 8.16], [1.14, 5.84, 8.88], [3.48, 9.8, 9.54], [1.19, 8.3, 10.33], [3.52, 6.78, 10.9], [1.01, 10.71, 11.89], [3.48, 9.28, 12.22], [1.17, 7.84, 13.48], [3.53, 6.3, 13.49], [3.45, 9.1, 14.82], [1.07, 10.66, 15.06], [3.46, 6.61, 16.1], [1.12, 8.18, 16.59], [3.46, 9.62, 17.45], [1.13, 5.66, 18.05], [3.48, 7.13, 18.81], [1.13, 8.62, 19.49], [3.48, 10.11, 20.21], [1.14, 6.12, 20.91], [3.49, 7.62, 21.62], [1.15, 9.1, 22.32], [3.49, 10.6, 23.03], [1.16, 6.61, 23.72], [3.5, 8.08, 24.47], [1.16, 9.59, 25.09], [3.51, 5.56, 25.94], [8.18, 8.29, 2.44], [5.85, 6.83, 3.3], [8.18, 10.81, 3.92], [5.84, 9.32, 4.66], [8.17, 7.82, 5.36], [5.84, 6.32, 6.07], [8.17, 10.33, 6.77], [5.84, 8.82, 7.46], [8.16, 7.32, 8.16], [5.86, 5.8, 8.92], [8.16, 9.84, 9.55], [5.81, 8.34, 10.31], [8.15, 6.89, 10.86], [5.81, 10.88, 11.78], [8.15, 9.32, 12.25], [5.83, 7.9, 13.43], [8.15, 6.33, 13.4], [8.14, 9.12, 14.86], [5.79, 10.68, 15.0], [8.14, 6.62, 16.03], [5.81, 8.15, 16.62], [8.14, 9.64, 17.46], [5.83, 5.63, 18.06], [8.15, 7.12, 18.8], [5.82, 8.62, 19.5], [8.15, 10.12, 20.2], [5.83, 6.12, 20.92], [8.16, 7.62, 21.61], [5.83, 9.1, 22.32], [8.17, 10.6, 23.02], [5.84, 6.6, 23.73], [8.18, 8.08, 24.47], [5.84, 9.59, 25.09], [8.18, 5.56, 25.94]], "top_of_the_easiest_route_A": [[-3.5, 7.37, 0.67], [-1.17, 5.78, 0.79], [-3.5, 9.86, 1.94], [-3.5, 7.12, 26.45], [-1.17, 8.52, 27.6], [-3.5, 10.11, 27.72], [1.17, 1.89, 0.67], [3.5, 0.3, 0.79], [1.17, 4.38, 1.94], [1.17, 1.64, 26.45], [3.5, 3.04, 27.6], [1.17, 4.63, 27.72], [1.17, 7.37, 0.67], [3.5, 5.78, 0.79], [1.17, 9.86, 1.94], [1.17, 7.12, 26.45], [3.5, 8.52, 27.6], [1.17, 10.11, 27.72], [5.84, 7.37, 0.67], [8.18, 5.78, 0.79], [5.84, 9.86, 1.94], [5.84, 7.12, 26.45], [8.18, 8.52, 27.6], [5.84, 10.11, 27.72], [-1.17, 8.29, 2.45], [-3.5, 6.84, 3.3], [-1.17, 10.8, 3.92], [-3.51, 9.32, 4.66], [-1.18, 7.83, 5.38], [-3.51, 6.33, 6.06], [-1.18, 10.32, 6.76], [-3.5, 8.82, 7.45], [-1.19, 7.34, 8.3], [-3.58, 5.83, 8.84], [-1.19, 9.84, 9.58], [-3.58, 8.26, 10.27], [-1.2, 8.12, 11.67], [-3.4, 10.61, 11.91], [-3.54, 7.86, 13.45], [-1.2, 6.13, 13.42], [-1.2, 9.13, 14.45], [-3.51, 10.67, 15.13], [-1.21, 6.68, 16.0], [-3.53, 8.15, 16.59], [-1.2, 9.61, 17.32], [-3.54, 5.64, 18.05], [-1.2, 7.14, 18.74], [-3.52, 8.61, 19.5], [-1.19, 10.11, 20.19], [-3.52, 6.12, 20.91], [-1.18, 7.62, 21.6], [-3.51, 9.09, 22.32], [-1.18, 10.59, 23.03], [-3.51, 6.6, 23.72], [-1.17, 8.08, 24.47], [-3.51, 9.59, 25.09], [-1.17, 5.56, 25.94], [3.5, 2.81, 2.44], [1.16, 1.36, 3.3], [3.5, 5.32, 3.9], [1.16, 3.85, 4.66], [3.49, 2.34, 5.34], [1.15, 0.85, 6.06], [3.51, 4.83, 6.75], [1.14, 3.34, 7.47], [3.46, 1.85, 8.16], [1.14, 0.33, 8.91], [3.48, 4.31, 9.54], [1.12, 2.87, 10.33], [3.41, 1.28, 10.91], [1.08, 5.45, 11.7], [3.41, 3.78, 12.2], [1.12, 2.35, 13.45], [3.44, 0.79, 13.51], [3.51, 3.6, 14.8], [1.15, 5.15, 14.94], [3.47, 1.12, 16.11], [1.12, 2.66, 16.63], [3.48, 4.12, 17.45], [1.12, 0.14, 18.08], [3.48, 1.63, 18.82], [1.14, 3.13, 19.51], [3.49, 4.62, 20.22], [1.14, 0.63, 20.93], [3.49, 2.13, 21.62], [1.15, 3.62, 22.32], [3.5, 5.11, 23.03], [1.16, 1.12, 23.73], [3.5, 2.6, 24.48], [1.16, 4.11, 25.09], [3.5, 0.08, 25.94], [3.5, 8.29, 2.44], [1.16, 6.84, 3.3], [3.5, 10.8, 3.9], [1.16, 9.32, 4.66], [3.5, 7.82, 5.34], [1.15, 6.33, 6.06], [3.47, 10.31, 6.74], [1.13, 8.81, 7.46], [3.52, 7.33, 8.16], [1.2, 5.83, 8.84], [3.49, 9.79, 9.54], [1.2, 8.26, 10.27], [3.54, 6.76, 10.91], [1.0, 10.61, 11.92], [3.55, 9.26, 12.2], [1.13, 7.86, 13.45], [3.5, 6.27, 13.51], [3.42, 9.08, 14.79], [1.1, 10.67, 15.14], [3.46, 6.6, 16.1], [1.12, 8.16, 16.6], [3.46, 9.6, 17.44], [1.13, 5.63, 18.05], [3.47, 7.11, 18.82], [1.13, 8.61, 19.5], [3.48, 10.1, 20.22], [1.15, 6.11, 20.91], [3.49, 7.61, 21.62], [1.15, 9.09, 22.32], [3.49, 10.59, 23.03], [1.16, 6.6, 23.72], [3.5, 8.08, 24.48], [1.16, 9.59, 25.09], [3.51, 5.56, 25.94], [8.18, 8.29, 2.44], [5.84, 6.84, 3.3], [8.18, 10.81, 3.93], [5.84, 9.33, 4.66], [8.17, 7.84, 5.36], [5.84, 6.33, 6.06], [8.16, 10.34, 6.8], [5.84, 8.83, 7.47], [8.16, 7.35, 8.17], [5.82, 5.81, 8.9], [8.15, 9.94, 9.64], [5.84, 8.35, 10.33], [8.15, 6.83, 10.84], [5.88, 10.93, 11.71], [8.15, 9.14, 12.3], [5.82, 7.83, 13.45], [8.15, 6.2, 13.4], [8.14, 9.08, 14.89], [5.79, 10.64, 14.94], [8.14, 6.59, 16.04], [5.81, 8.14, 16.63], [8.14, 9.63, 17.47], [5.82, 5.62, 18.08], [8.15, 7.11, 18.81], [5.82, 8.61, 19.51], [8.16, 10.11, 20.21], [5.83, 6.11, 20.93], [8.16, 7.61, 21.62], [5.83, 9.1, 22.32], [8.17, 10.6, 23.03], [5.84, 6.6, 23.73], [8.18, 8.08, 24.47], [5.84, 9.59, 25.09], [8.18, 5.56, 25.94]]}, "run_times": ["search for forms and paths on the learned potential PET-OMAD, 2 runs (159 to 161 atoms): 408 to 1,998 s each on 16 vCPUs (AMD EPYC).", "r²SCAN relaxations of forms, paths and saddles in the DFT code, in which at least one calculation stopped for want of memory, 21 runs: 515 to 1,695 s each on 8 vCPUs (AMD EPYC, Intel Xeon).", "r²SCAN relaxations of forms, paths and saddles in the DFT code, 21 runs (159 to 161 atoms): 439 to 16,385 s each on 16 vCPUs (AMD EPYC, Intel Xeon).", "search for forms and paths on the learned potential PET-OMAD, 7 runs (159 to 161 atoms): 3 to 675 s each on 8 vCPUs (AMD EPYC, Intel Xeon).", "r²SCAN single point, with a search for lower electronic states, in the DFT code, 11 runs (159 to 160 atoms): 59 to 75 s each on one H100.", "PBEsol stresses of the perfect crystal, for its lattice, in the DFT code (1 atoms): 38 s on 16 vCPUs (Intel Xeon).", "PBEsol single point, with a search for lower electronic states, in the DFT code, 14 runs (127 to 161 atoms): 16 to 40 s each on one H100.", "RPBE stresses of the perfect crystal, for its lattice, in the DFT code (1 atoms): 9 s on 16 vCPUs (Intel Xeon).", "RPBE single point, with a search for lower electronic states, in the DFT code, 14 runs (127 to 161 atoms): 19 to 60 s each on one H100.", "r²SCAN single point, with a search for lower electronic states, in the DFT code, 16 runs (127 to 161 atoms): 503 to 3,461 s each on 16 vCPUs (AMD EPYC, Intel Xeon).", "search for forms and paths on the learned potential PET-MAD, 6 runs (127 to 129 atoms): 4 to 600 s each on 8 vCPUs (AMD EPYC).", "r²SCAN relaxations of forms, paths and saddles in the DFT code, 5 runs (127 to 129 atoms): 274 to 1,392 s each on 8 vCPUs (AMD EPYC, Intel Xeon)."]}